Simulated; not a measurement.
{"material": "Pnma NiSi(111) on Cc Cu₂SiS₃(010)", "family": "metals on semiconductors and insulators", "design": {"substrate": "Cu2SiS3", "film": "NiSi", "fit": 1}, "method": "One abrupt interface between two stoichiometric slabs in vacuum, at 0 K, with the film strained to the substrate. Indices are on the axes of each space group's standard setting. Each crystal was relaxed beforehand in r²SCAN+rVV10 in VASP. The learned potential PET-MAD ranked its faces and endings, and with D3 chose the arrangement, and but for magnetic metals and some other magnets set the film's thinning and inner displacements and each slab's far face, which DFT holds as they are. r²SCAN+rVV10 in our DFT code (PAW, 480 eV, dipole correction) relaxed up to 6 Å on each side of the interface, and the same atoms of each slab alone, for up to three pairs of endings. The values are those of the pair with the highest work of separation less the cost of its two cuts, which is the potential's less what the bare slabs gain in DFT. Band edges are those of the unstrained bulk crystals in HSE06, plus any spin–orbit shift from r²SCAN in VASP, lined up by the atoms' potentials in each slab's middle, and followed to the interface along any field there.", "check_against_measurements": {"summary": "The barriers were compared with published measurements on 249 pairs, whatever face was measured and with a pair's two barriers related by its measured gap, and were 0.45 eV off for electrons and 0.53 for holes (root mean square), with the largest misses on wide gaps. Their differences between two substrates under one metal beat predicting none, though for electrons only narrowly without the gaps of over 5 eV, but those between two metals on one substrate didn't: they were 0.44 eV off against 0.38, though 70% of those measured at 0.2 eV or more had the right sign. The works were compared with those of 62 pairs, mostly from liquid drops on ceramics or glass and then raised by 28% (the median by which the solid metals' calculated surface energies exceed their liquids' measured surface tensions), and were 0.76 J/m² too high on average, most of all on nitrides, SiC and diamond, and their differences were worse than predicting none (1.04 against 0.54 J/m²). The dipole is unchecked. Where two metals' barriers were calculated to differ by 0.65 eV or more, the measured difference was typically a third of that, so a ranking of metals is the calculation's, and may not hold in real contacts. The 25 electron barriers that were calculated at 0.6 eV or less, with 1.5 eV or more for holes, were 0.5 eV too low on average. About a fifth of the library was added after this comparison: most of its magnets, ordered alloys and semimetals, every crystal of over 24 atoms, and those with Pr, Nd or a noble gas. Eleven electron barriers with those metals, seven of them Cr's, were then 0.77 eV off, or 0.43 without Cr on BN, which was 2.2 eV too low. Three more were stopped unfinished.", "properties": {"electron barrier": {"bar": "missed, with an error in a change of substrate of 0.63 eV, against a bar of 0.40 and 1.31 for predicting no change", "least_change_taken_as_resolved": "0.65 eV"}, "hole barrier": {"bar": "missed, with an error in a change of substrate of 0.80 eV, against a bar of 0.40 and 1.71 for predicting no change", "least_change_taken_as_resolved": "0.8 eV"}}, "failed": {"a barrier's change between two metals on one substrate": "an error of 0.44 eV, against a bar of 0.40 and 0.38 for predicting no change", "work of separation": "an error in a change of 1.04 J/m², against a bar of 0.45 and 0.54 for predicting no change"}}, "known_limit": "Against measurements of liquid metals on crystals with a gap, this method's works of separation did worse than predicting no change. They are those of ideal, clean faces, and can be many times the measured ones, above all on diamond, SiC and nitrides. Our DFT code often warns that a k-mesh, which is shifted off Γ, lacks the crystal's symmetry. For 107 bulk crystals with that warning, the HSE06 gaps were within 0.1 eV of VASP's. Its effect on the slabs is untested.", "warnings": ["Nothing tests how far the two crystals would react in time, or whether this interface could be grown. Other faces, endings or oxygen contents can give very different values."], "substrate": {"formula": "Cu2SiS3", "space_group": "Cc", "lattice_lengths_A": [6.284, 11.067, 6.266], "face": "(010)", "cells_in_the_ending": 1, "outer_planes_before_relaxing": "CuSiS₂, Cu₂S₂ at 1.9 Å", "on_the_relaxed_bare_face": "each element's outermost atom lies at a depth of 0.0 Å for S, 0.9 Å for Cu and 0.9 Å for Si", "hse06_gap_eV": 2.51, "r2scan_rvv10_gap_without_spin_orbit_coupling_eV": 1.66, "spin_orbit_coupling_included": true, "bare_ionisation_energy_eV": 6.07, "bare_electron_affinity_eV": 3.56}, "film": {"formula": "NiSi", "space_group": "Pnma", "lattice_lengths_A": [5.109, 3.329, 5.567], "face": "(111)", "cells_in_the_ending": 1, "outer_planes_before_relaxing": "Ni₂, NiSi at 1.1 Å, NiSi₂ at 1.4 Å, Si at 1.8 Å", "on_the_relaxed_bare_face": "each element's outermost atom lies at a depth of 0.0 Å for Ni and 0.7 Å for Si", "note": "The lattice lengths are the unstrained crystal's, and the bare levels the strained film's.", "bare_work_function_eV": 4.51}, "fit": "1 cell of NiSi(111) on 1 of Cu₂SiS₃(010), with [1-10] along [001], in 37.4 Å² and 88 atoms; the film is strained by +2.9% and −4.3% in the plane and +0.8% along its normal", "values": {"electron_barrier_eV": 1.75, "hole_barrier_eV": 0.75, "work_of_separation_J_per_m2": 1.8, "shortest_distance_across_A": 2.13, "interface_dipole_eV": -0.81}, "standard_errors": {}, "definitions": {"electron_barrier_eV": "The substrate's conduction edge less the Fermi level.", "hole_barrier_eV": "The Fermi level less the substrate's valence edge.", "work_of_separation_J_per_m2": "The energy to part the interface into two relaxed slabs, with the film still strained.", "shortest_distance_across_A": "The shortest distance between an atom of the substrate and one of the film.", "interface_dipole_eV": "How far joining raises the film's levels against the substrate's, from where a common vacuum level puts them."}, "search": ["the learned potential PET-MAD, with D3's dispersion, relaxed 48 placings of 3 pairs of endings, and has a work of separation of 1.99 J/m² for this one", "Cu₂SiS₃ ends, before relaxing and in one cell of its face, in CuSiS₂, Cu₂S₂ at 1.9 Å", "NiSi ends, before relaxing and in one cell of its face, in Ni₂, NiSi at 1.1 Å, NiSi₂ at 1.4 Å, Si at 1.8 Å"], "other_endings": ["in the same DFT with NiSi ending in Ni, NiSi at 0.8 Å, NiSi₂ at 1.2 Å, Si at 1.5 Å (the cut goes through a plane of Ni₂, and leaves it partly filled, with Ni), which ranks 0.16 J/m² behind: electron barrier 1.57 eV, hole barrier 0.93 eV, dipole −0.36 eV and work of separation 1.58 J/m², with a bare work function of 4.78 eV for NiSi and Ni–Si nearest across (its joined cell's furthest atom, of Si, moved 0.43 Å)", "in the same DFT with NiSi ending in NiSi, NiSi₂ at 0.4 Å, Si at 0.8 Å, Ni₂ at 1.6 Å, which ranks 0.40 J/m² behind: electron barrier 1.70 eV, hole barrier 0.81 eV, dipole −0.37 eV and work of separation 1.42 J/m², with a bare work function of 4.89 eV for NiSi and Si–S nearest across (its joined cell's furthest atom, of Cu, moved 0.54 Å)"], "bonding": "shortest distance across 2.13 Å (Ni–S, the film's atom first); contacts within 1.17 times their covalent radii and 0.7 Å of both atoms' shortest: Ni–S 8.0 per nm² at 2.13–2.35 Å, Ni–Si 5.4 per nm² at 2.31–2.34 Å, Si–Cu 5.4 per nm² at 2.41–2.65 Å, Si–Si 2.7 per nm² at 2.51 Å, Ni–Cu 5.4 per nm² at 2.60–2.72 Å", "structure": {"cell_A": [[6.266, 0.0, 0.0], [-1.976, 5.966, 0.0], [0.0, 0.0, 48.0]], "symbols": "S S Si Cu S Cu Cu S Cu Si S S S S Si Cu S Cu Cu S Cu Si S S S S Si Cu S Cu Cu S Cu Si S S S S Si Cu S Cu Cu S Cu Si S S Si Ni Si Si Ni Si Ni Ni Si Ni Si Si Ni Si Ni Ni Si Ni Si Si Ni Si Ni Ni Si Ni Si Si Ni Si Ni Ni Si Ni Si Si Ni Si Ni Ni", "substrate_atoms": 48, "positions_from_the_learned_potential_A": [[0.13, 2.33, 7.22], [2.09, 5.19, 7.35], [1.75, 3.28, 8.07], [5.87, 0.33, 8.1], [3.19, 2.32, 9.24], [-0.79, 2.97, 9.2], [1.22, 5.96, 9.33], [-0.97, 5.27, 9.5], [2.16, 2.99, 11.14], [0.1, 0.13, 11.19], [0.01, 2.23, 11.23], [2.29, 5.31, 11.3], [-0.84, 5.3, 12.99], [3.13, 2.23, 13.08], [3.22, 0.14, 13.09], [-0.99, 2.99, 13.12], [2.13, 5.27, 14.79], [6.25, 0.01, 14.86], [2.13, 3.0, 14.97], [-0.01, 2.29, 15.04], [3.13, 0.01, 16.71], [-0.9, 3.12, 16.74], [-0.99, 5.22, 16.75], [3.28, 2.32, 16.84], [0.14, 2.32, 18.52], [2.14, 5.22, 18.61], [2.23, 3.12, 18.62], [0.0, 0.01, 18.65], [3.12, 2.29, 20.32], [5.27, 3.0, 20.39], [3.12, 0.01, 20.51], [-1.0, 5.27, 20.57], [2.15, 2.99, 22.25], [0.09, 0.14, 22.28], [-0.0, 2.23, 22.28], [2.29, 5.3, 22.38], [-0.83, 5.28, 24.01], [3.13, 2.23, 24.14], [3.23, 0.13, 24.2], [5.26, 2.97, 24.2], [2.09, 5.33, 25.95], [6.15, 0.15, 25.71], [2.24, 3.06, 26.07], [0.08, 2.38, 26.05], [2.97, 0.1, 28.39], [-0.78, 2.38, 28.0], [-1.0, 5.39, 27.55], [3.32, 2.32, 27.89], [3.32, 5.75, 40.78], [3.59, 1.22, 40.58], [5.21, 2.9, 40.55], [1.35, 2.03, 40.46], [2.91, 3.63, 40.23], [1.0, 4.95, 40.06], [-1.26, 4.88, 39.41], [-0.34, 1.25, 39.06], [3.54, 1.07, 38.36], [1.78, 2.54, 38.12], [3.22, 4.29, 38.03], [-0.57, 3.19, 37.91], [0.86, 4.92, 37.72], [1.06, 0.39, 37.54], [4.99, 0.24, 36.83], [3.94, 2.59, 36.56], [1.62, 2.39, 35.86], [-0.18, 3.83, 35.64], [1.27, 5.52, 35.49], [3.74, 4.54, 35.41], [0.9, 0.26, 35.26], [5.37, 1.7, 35.03], [3.06, 1.51, 34.33], [2.02, 3.85, 34.04], [-0.34, 3.68, 33.38], [4.14, 5.12, 33.13], [1.28, 0.9, 33.01], [1.82, 5.79, 32.89], [5.22, 1.57, 32.76], [3.43, 2.98, 32.46], [1.1, 2.84, 31.84], [0.05, 5.15, 31.62], [3.95, 4.99, 30.86], [4.12, 0.48, 30.67], [-0.65, 2.22, 30.48], [1.79, 1.12, 30.48], [3.23, 2.86, 30.16], [1.51, 4.35, 30.0], [-0.72, 4.2, 29.36], [0.05, 0.51, 29.14]], "relaxed_positions_A": [[0.13, 2.33, 7.22], [2.09, 5.19, 7.35], [1.75, 3.28, 8.07], [5.87, 0.33, 8.1], [3.19, 2.32, 9.24], [-0.79, 2.97, 9.2], [1.22, 5.96, 9.33], [-0.97, 5.27, 9.5], [2.16, 2.99, 11.14], [0.1, 0.13, 11.19], [0.01, 2.23, 11.23], [2.29, 5.31, 11.3], [-0.84, 5.3, 12.99], [3.13, 2.23, 13.08], [3.22, 0.14, 13.09], [-0.99, 2.99, 13.12], [2.13, 5.27, 14.79], [6.25, 0.01, 14.86], [2.13, 3.0, 14.97], [-0.01, 2.29, 15.04], [3.13, 0.01, 16.71], [-0.9, 3.12, 16.74], [-0.99, 5.22, 16.75], [3.28, 2.32, 16.84], [0.14, 2.32, 18.52], [2.14, 5.22, 18.61], [2.23, 3.12, 18.62], [0.0, 0.01, 18.65], [3.12, 2.29, 20.32], [5.27, 3.0, 20.39], [3.12, 0.01, 20.51], [-1.0, 5.27, 20.57], [2.15, 2.99, 22.25], [0.09, 0.14, 22.28], [-0.0, 2.23, 22.28], [2.29, 5.3, 22.38], [-0.82, 5.28, 24.01], [3.13, 2.24, 24.14], [3.24, 0.14, 24.19], [5.27, 2.98, 24.18], [2.1, 5.33, 25.95], [6.18, 0.16, 25.71], [2.25, 3.05, 26.08], [0.08, 2.4, 26.06], [3.03, 0.08, 28.36], [-0.78, 2.38, 28.01], [-1.02, 5.4, 27.58], [3.31, 2.33, 27.91], [3.33, 5.76, 40.83], [3.6, 1.23, 40.62], [5.22, 2.91, 40.59], [1.36, 2.04, 40.51], [2.92, 3.64, 40.28], [1.01, 4.97, 40.11], [-1.25, 4.89, 39.46], [-0.33, 1.26, 39.11], [3.55, 1.08, 38.41], [1.79, 2.55, 38.17], [3.23, 4.3, 38.08], [-0.56, 3.2, 37.96], [0.87, 4.93, 37.76], [1.07, 0.4, 37.58], [5.0, 0.25, 36.87], [3.95, 2.6, 36.6], [1.63, 2.4, 35.91], [-0.17, 3.84, 35.68], [1.28, 5.53, 35.53], [3.75, 4.55, 35.45], [0.91, 0.28, 35.3], [5.38, 1.71, 35.08], [3.07, 1.51, 34.37], [2.02, 3.85, 34.09], [-0.33, 3.67, 33.42], [4.14, 5.1, 33.16], [1.28, 0.88, 33.05], [1.83, 5.79, 32.93], [5.22, 1.57, 32.79], [3.41, 2.98, 32.5], [1.07, 2.81, 31.84], [0.04, 5.13, 31.66], [3.94, 4.95, 30.88], [4.1, 0.45, 30.7], [-0.71, 2.21, 30.51], [1.77, 1.07, 30.48], [3.2, 2.81, 30.21], [1.52, 4.35, 30.01], [-0.68, 4.23, 29.39], [-0.0, 0.5, 29.17]], "largest_force_eV_per_A": 0.02}, "run_times": ["structure search with the learned potential PET-MAD and D3 (88 atoms): 235 s on 16 vCPUs (AMD EPYC).", "r²SCAN+rVV10 potentials and edges of a bulk crystal in our DFT code (12 atoms): 11 s on 16 vCPUs (AMD EPYC).", "HSE06 band edges of a bulk crystal in our DFT code (12 atoms): 19 s on 16 vCPUs (AMD EPYC).", "r²SCAN+rVV10 relaxation of a slab in our DFT code, 7 runs (40 to 88 atoms): 94 to 414 s each on 16 vCPUs (AMD EPYC, Intel Xeon).", "r²SCAN+rVV10 single point of a slab in our DFT code, 7 runs (40 to 88 atoms): 32 to 248 s each on 16 vCPUs (AMD EPYC)."]}